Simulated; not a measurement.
{"title": "B dissolved in TiSi, between its sites and at its vacancies", "series": ["B in silicides, at vacancies", "B in silicides, between the sites", "Light impurities in TiSi, at Si vacancies", "Light impurities in TiSi, at Ti vacancies", "Light impurities in TiSi, between the sites"], "method": "Plane-wave PAW DFT in VASP 6.6.1, in a neutral periodic cell of the ideal crystal, of fixed size, with no spin–orbit coupling. The supercells have no spin, though PBEsol tested the guest's main structures for a moment. The learned potentials PET-MAD-S 1.6 and PET-OMat-S 1.0 proposed structures and shaped the optimiser's steps, and give none of the values. r²SCAN relaxed them with quicker settings: a coarse 2×2×2 k-mesh, a smearing of 0.2 eV, a cutoff of 400 eV, and softer PAW datasets, some with fewer semicore shells. Those also gave the guest's force constants, by central differences with the host held still. Its final energies are single points at 500 eV, with the recommended or harder datasets, on a 5×5×5 mesh in the coarse mesh's density (Harris's energy), extrapolated from a smearing of 0.1 eV to none. For those each structure was given any symmetry that it had within 0.1 Å, and stretched to those datasets' lattice, which was relaxed at 800 eV. r²SCAN+rVV10, PBEsol and RPBE gave single points at those structures on the coarse mesh, stretched to each one's own lattice (for r²SCAN+rVV10 only to first order, by the pressure), and take r²SCAN's correction for the mesh and its force constants. Each relaxed its own gases and elements.", "search": "Each potential relaxed the guest from starts all over the crystal and within 2.8 Å of each vacancy, and shook the lowest forms. Forms with a neighbour of another element in the vacancy, and the guest at that neighbour's site, were also sought. r²SCAN screened the unlike low ones by single points, and relaxed the likeliest. A lower form can be missed, and the guest meets no other defect or guest. Twenty random cases were searched again, harder and from another seed but with the same potentials. They gave no lower interstitial, and one trap that was 0.04 eV lower. ", "definitions": "A solution energy is that of putting one guest atom in the crystal, in the lowest form found, and is positive where that costs energy. It's static unless it has the zero-point energies, of the guest and the gas alone. At a vacancy the guest may take the empty site or lie beside it, and the removed atom joins its own pure element (diamond-cubic Si; hexagonal close-packed Ti), so those energies are lower in a crystal that is poor in that element, and the sites are not for one equilibrium. A binding energy is that gained when an interstitial guest meets a vacancy that is already there. A solubility is the guests per host atom in equilibrium with 1 bar of each named gas, for an ideal gas and guests that don't meet. Above about −2 it only says how far the guest's activity must fall for the solution to be dilute, and any compound that the guest forms with the host would cap it. Values at a temperature count the guest's own harmonic vibrations and its equivalent places, but not the host's vibrations, expansion, melting or changes of phase, which can be worth a decade or two. A relaxation volume is the defect's swelling of the crystal at a fixed shape: the rise in the cell's pressure times its volume, over the bulk modulus for an even scaling of the perfect crystal. A free crystal's can differ much where the crystal is anisotropic or its atoms shift under pressure, and a small one even in sign. The strain energy is roughly what the even swelling would release, and hasn't been taken off.", "known_errors": "We found no sound measurement for this sort of guest and host, so these values are unchecked. In tests, a still finer mesh moved solution and binding energies by up to 0.07 eV (6%) in eight cases, harder datasets at 600 eV by up to 0.04 eV (1%) in six, and a self-consistent density moved five solution energies by up to 0.03 eV (1%). Seventeen metals' vacancies were within 3% of a second program's. The fine mesh's own correction can be 0.6 eV (20 to 60%), so the other methods, which borrow it, aren't wholly independent. The cell's size wasn't tested. Relaxation volumes come from the coarse mesh, and were up to 12% off for five interstitials, and probably about 20% for copper's vacancy, though one doubtful test gave 50%.", "host": {"name": "TiSi", "structure": "FeB type", "space_group": "Pnma (62)", "r²SCAN lattice constants, Å": [6.513, 3.634, 4.994], "r²SCAN bulk modulus, under a uniform stretch with no relaxation, GPa": 155, "supercell": "96 sites, about 12 Å or more from their images", "formation energy, eV per atom": {"r²SCAN": -0.8, "r²SCAN+rVV10": -0.82, "PBEsol": -0.85, "RPBE": -0.74}, "r²SCAN mean Bader charges, e": {"Ti": 1.23, "Si": -1.23}}, "forms": {"as an interstitial": {"solution energy, eV": {"from α-rhombohedral B": {"static": {"r²SCAN": 1.42, "r²SCAN+rVV10": 1.41, "PBEsol": 1.3, "RPBE": 1.34}}, "from B₂H₆, leaving H₂": {"static": {"r²SCAN": 1.54, "r²SCAN+rVV10": 1.45, "PBEsol": 1.35, "RPBE": 1.47}, "with zero-point energies": {"r²SCAN": 1.22, "r²SCAN+rVV10": 1.12, "PBEsol": 1.03, "RPBE": 1.16}}}, "agreement": "r²SCAN, r²SCAN+rVV10, PBEsol and RPBE put the static solution energy from α-rhombohedral B from 1.30 to 1.42 eV, a spread of 8% of r²SCAN's value.", "log₁₀ of the solubility in this form": {"under B₂H₆ and H₂": {"100 °C": {"r²SCAN": -13.4, "r²SCAN+rVV10": -12.1, "PBEsol": -10.9, "RPBE": -12.6}, "400 °C": {"r²SCAN": -5.3, "r²SCAN+rVV10": -4.6, "PBEsol": -3.9, "RPBE": -4.9}, "800 °C": {"r²SCAN": -1.4, "r²SCAN+rVV10": -0.9, "PBEsol": -0.6, "RPBE": -1.1}}}, "r²SCAN's lowest form": {"form": "The guest lies 1.85 Å from the nearest site, which is one of Ti.", "guest's nearest atoms' distances, Å": {"Si": [1.99, 1.99], "Ti": [2.08, 2.08, 2.35, 2.38]}, "guest's Bader charge, e": -1.94, "guest's Bader volume, Å³": 12.8, "quanta of the guest's vibrations, meV": [52, 88, 89], "relaxation volume, Å³": 7.0, "strain energy of the fixed cell, eV": 0.02, "atoms around the guest (x y z from it, Å)": "Si -1.94 0.00 -0.40; Si 1.35 0.00 -1.46; Ti -0.10 2.06 -0.30; Ti -0.10 -2.06 -0.30; Ti 2.15 0.00 0.95; Ti -1.05 0.00 2.14; Si 0.77 1.85 2.13; Si 0.77 -1.85 2.13; Ti -1.05 0.00 -2.77; Si -2.52 1.85 1.06; Si -2.52 -1.85 1.06"}}, "at the Si vacancy": {"lone vacancy's formation energy, eV": {"r²SCAN": 2.84, "r²SCAN+rVV10": 2.94, "PBEsol": 3.0, "RPBE": 2.55}, "solution energy, with the making of the vacancy, eV": {"from α-rhombohedral B": {"static": {"r²SCAN": 0.53, "r²SCAN+rVV10": 0.54, "PBEsol": 0.65, "RPBE": 0.54}}, "from B₂H₆, leaving H₂": {"static": {"r²SCAN": 0.65, "r²SCAN+rVV10": 0.58, "PBEsol": 0.71, "RPBE": 0.68}, "with zero-point energies": {"r²SCAN": 0.29, "r²SCAN+rVV10": 0.21, "PBEsol": 0.35, "RPBE": 0.33}}}, "binding energy, eV": {"static": {"r²SCAN": 3.73, "r²SCAN+rVV10": 3.82, "PBEsol": 3.64, "RPBE": 3.34}, "with zero-point energies": {"r²SCAN": 3.76, "r²SCAN+rVV10": 3.86, "PBEsol": 3.68, "RPBE": 3.38}}, "agreement": "r²SCAN, r²SCAN+rVV10, PBEsol and RPBE put the static binding energy from 3.34 to 3.82 eV, a spread of 13% of r²SCAN's value.", "log₁₀ of the vacancies per host atom that would trap half of the guests": {"100 °C": {"r²SCAN": -51.3, "r²SCAN+rVV10": -52.5, "PBEsol": -50.2, "RPBE": -46.1}, "400 °C": {"r²SCAN": -28.8, "r²SCAN+rVV10": -29.4, "PBEsol": -28.1, "RPBE": -25.9}, "800 °C": {"r²SCAN": -18.3, "r²SCAN+rVV10": -18.7, "PBEsol": -17.9, "RPBE": -16.5}}, "in r²SCAN": {"form": "The guest is on a site of Si, 0.11 Å from its centre.", "guest's nearest atoms' distances, Å": {"Si": [2.2, 2.2], "Ti": [2.5, 2.5, 2.51, 2.51, 2.53, 2.63, 2.68]}, "guest's Bader charge, e": -1.55, "guest's Bader volume, Å³": 14.7, "quanta of the guest's vibrations, meV": [48, 48, 55], "relaxation volume, Å³": -8.2, "strain energy of the fixed cell, eV": 0.02, "atoms around the guest (x y z from it, Å)": "Si -0.51 1.72 1.27; Si -0.51 -1.72 1.27; Ti 1.80 1.73 -0.03; Ti 1.80 -1.73 -0.03; Ti -1.36 1.73 -1.21; Ti -1.36 -1.73 -1.21; Ti 0.84 0.00 -2.39; Ti 0.91 0.00 2.47; Ti -2.37 0.00 1.25; Si -3.24 0.00 -1.15; Si 3.31 0.00 -1.15"}}, "at the Ti vacancy": {"lone vacancy's formation energy, eV": {"r²SCAN": 3.41, "r²SCAN+rVV10": 3.51, "PBEsol": 3.43, "RPBE": 3.1}, "solution energy, with the making of the vacancy, eV": {"from α-rhombohedral B": {"static": {"r²SCAN": 3.72, "r²SCAN+rVV10": 3.72, "PBEsol": 3.36, "RPBE": 3.31}}, "from B₂H₆, leaving H₂": {"static": {"r²SCAN": 3.84, "r²SCAN+rVV10": 3.76, "PBEsol": 3.41, "RPBE": 3.45}, "with zero-point energies": {"r²SCAN": 3.49, "r²SCAN+rVV10": 3.41, "PBEsol": 3.07, "RPBE": 3.12}}}, "binding energy, eV": {"static": {"r²SCAN": 1.12, "r²SCAN+rVV10": 1.2, "PBEsol": 1.38, "RPBE": 1.12}, "with zero-point energies": {"r²SCAN": 1.14, "r²SCAN+rVV10": 1.22, "PBEsol": 1.4, "RPBE": 1.14}}, "agreement": "r²SCAN, r²SCAN+rVV10, PBEsol and RPBE put the static binding energy from 1.12 to 1.38 eV, a spread of 23% of r²SCAN's value.", "log₁₀ of the vacancies per host atom that would trap half of the guests": {"100 °C": {"r²SCAN": -15.8, "r²SCAN+rVV10": -16.9, "PBEsol": -19.3, "RPBE": -15.8}, "400 °C": {"r²SCAN": -9.0, "r²SCAN+rVV10": -9.6, "PBEsol": -10.9, "RPBE": -9.0}, "800 °C": {"r²SCAN": -5.8, "r²SCAN+rVV10": -6.2, "PBEsol": -7.0, "RPBE": -5.8}}, "in r²SCAN": {"form": "The guest is on a site of Si, 0.39 Å from its centre. Site with no atom of its own within 0.7 Å: Ti (3.0 Å from the guest). An atom of Si (2.0 Å from the guest) lies off the sites, or shares one.", "guest's nearest atoms' distances, Å": {"Si": [2.01, 2.11, 2.11], "Ti": [2.44, 2.48, 2.57, 2.57, 2.58, 2.58]}, "guest's Bader charge, e": -1.8, "guest's Bader volume, Å³": 13.4, "quanta of the guest's vibrations, meV": [47, 60, 76], "relaxation volume, Å³": -5.5, "strain energy of the fixed cell, eV": 0.01, "atoms around the guest (x y z from it, Å)": "Si 0.63 0.00 1.91; Si -0.43 1.77 -1.07; Si -0.43 -1.77 -1.07; Ti 0.99 0.00 -2.23; Ti -2.26 0.00 -1.01; Ti 1.88 1.72 0.30; Ti 1.88 -1.72 0.30; Ti -1.25 1.74 1.45; Ti -1.25 -1.74 1.45; Si -3.14 0.00 1.41"}}}, "run_times": ["a perfect crystal, relaxed in r²SCAN in VASP, 5 runs (2 to 12 atoms): 74 to 1,187 s each on 32 vCPUs (AMD EPYC, Intel Xeon).", "a perfect crystal, relaxed in PBEsol in VASP, 4 runs (2 to 12 atoms): 35 to 664 s each on 32 vCPUs (AMD EPYC, Intel Xeon).", "a perfect crystal, relaxed in RPBE in VASP, 4 runs (2 to 12 atoms): 33 to 858 s each on 32 vCPUs (AMD EPYC, Intel Xeon).", "a perfect crystal, relaxed in r²SCAN+rVV10 in VASP, 4 runs (2 to 12 atoms): 77 to 810 s each on 32 vCPUs (AMD EPYC, Intel Xeon).", "a reference gas, relaxed in r²SCAN in VASP, with its vibrations, 2 runs (2 to 8 atoms): 197 to 926 s each on 16 vCPUs (AMD EPYC).", "a reference gas, relaxed in PBEsol in VASP, with its vibrations, 2 runs (2 to 8 atoms): 195 to 347 s each on 16 vCPUs (AMD EPYC).", "a reference gas, relaxed in RPBE in VASP, with its vibrations, 2 runs (2 to 8 atoms): 90 to 338 s each on 16 vCPUs (AMD EPYC).", "a reference gas, relaxed in r²SCAN+rVV10 in VASP, with its vibrations, 2 runs (2 to 8 atoms): 550 to 2,376 s each on 16 vCPUs (AMD EPYC).", "single points in r²SCAN and r²SCAN+rVV10 in VASP, with Bader charges by critic2, and r²SCAN's levels on the fine mesh, 8 runs (95 to 97 atoms): 2,287 to 8,101 s each on 32 vCPUs (AMD EPYC, Intel Xeon).", "a PBEsol single point in VASP, on the coarse mesh, 8 runs (95 to 97 atoms): 388 to 742 s each on 16 vCPUs (AMD EPYC, Intel Xeon).", "a RPBE single point in VASP, on the coarse mesh, 8 runs (95 to 97 atoms): 429 to 843 s each on 16 vCPUs (AMD EPYC).", "a search for forms and paths with the learned potential PET-MAD-S 1.6, which only proposes structures (97 atoms): 519 s on 8 vCPUs (Intel Xeon).", "a search for forms and paths with the learned potential PET-OMat-S 1.0, which only proposes structures (97 atoms): 389 s on 8 vCPUs (AMD EPYC).", "the choice of the next runs, with any further paths from the learned potential PET-MAD-S 1.6, 3 runs: 3 to 5 s each on 4 vCPUs (AMD EPYC, Intel Xeon).", "a r²SCAN single point in VASP, to screen a proposed structure, 27 runs (95 to 97 atoms): 351 to 874 s each on 16 vCPUs (AMD EPYC, Intel Xeon).", "a r²SCAN relaxation in VASP, with the guest's force constants, 6 runs (96 to 97 atoms): 924 to 2,128 s each on 32 vCPUs (AMD EPYC, Intel Xeon).", "a r²SCAN search for a saddle in VASP, with the guest's force constants and a descent to its ends, 2 runs (97 atoms): 1,360 to 5,760 s each on 32 vCPUs (AMD EPYC, Intel Xeon).", "PBEsol single points in VASP, with and without spin, 4 runs (96 to 97 atoms): 890 to 1,585 s each on 16 vCPUs (AMD EPYC, Intel Xeon).", "a search for single sites' forms with the learned potential PET-MAD-S 1.6, which only proposes structures, 2 runs (95 atoms): 378 to 454 s each on 4 vCPUs (AMD EPYC).", "a search for single sites' forms with the learned potential PET-OMat-S 1.0, which only proposes structures, 2 runs (95 atoms): 264 to 297 s each on 4 vCPUs (AMD EPYC).", "a r²SCAN relaxation in VASP, 2 runs (95 atoms): 628 to 1,103 s each on 32 vCPUs (AMD EPYC, Intel Xeon).", "a search for the guest's forms at a vacancy with the learned potential PET-MAD-S 1.6, which only proposes structures, 4 runs (96 atoms): 107 to 551 s each on 8 vCPUs (AMD EPYC, Intel Xeon).", "a search for the guest's forms at a vacancy with the learned potential PET-OMat-S 1.0, which only proposes structures, 2 runs (96 atoms): 74 to 110 s each on 8 vCPUs (AMD EPYC, Intel Xeon)."]}